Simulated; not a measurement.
{"property": "nucleation of a metal on a surface: a small cluster, flat against heaped", "metal": "Au", "atoms": 2, "substrate": "bare MgO(100)", "series": ["Au clusters on bare MgO(100), by the number of atoms", "Clusters of 2 atoms on bare MgO(100), by the metal", "Clusters of 2 Au atoms, by the substrate"], "slab": "The slab was cut from the bulk crystal, with 3 planes, of which the lowest is held. Its back is bare and relaxed. Its cell has 96 atoms.", "method": "Plane-wave PAW DFT, with a dipole correction, a 2×2 k-mesh shifted off Γ and 0.03 eV of Gaussian smearing, from which the energies are extrapolated to none. r²SCAN+rVV10 (cutoff 570 eV) chose the structures. PBEsol (510 eV) and rev-vdW-DF2 (510 eV) relaxed those again wherever they give a value, with no wider search. All are on r²SCAN+rVV10's lattice. HSE06+D3(BJ) (510 eV) gives single points on r²SCAN+rVV10's structures. In the DFT code each final energy had a search for lower electronic states with collinear spins, which doesn't try every magnetic order. There is no spin–orbit, zero-point or thermal term, and no vibrations were calculated. The free atom is in each method's lowest state, which needn't be the real atom's.", "search": "The learned potentials PET-MAD-S v1.6.0 and PET-OMat-S v1.0.0 (with D3) and a third one relaxed 366 random, grown and altered starts, and any that split or came within 4.3 Å of its periodic image was dropped. r²SCAN+rVV10 at 450 eV on a 1×1 k-mesh shifted off Γ began to relax 5 of their low structures, and went on with 4, of which 1 had the full settings. A potential also chose some of the relaxations' steps, but every structure here ends on DFT's own forces (at most 0.06 eV/Å, or 0.08 in the other relaxed methods).", "definitions": "A cluster is heaped if an atom sits on top of others, or stands over 1.2 Å above one and clearly further from the slab, so an upright one counts. Any other is called flat, and can be tilted, puckered or even three-dimensional. Either may be a saddle. One under which a bond of the slab has parted counts apart, as reacted. Reactions, alloying and defects weren't searched for. But for their difference, the energies are of the lower of flat and heaped, and a positive binding is a gain.", "known_errors": "This method missed our own marks against measurements. In r²SCAN+rVV10, dimers' binding on metals had a median error of 47% (0.09 eV; always guessing the measured median gives 34%), too strong in 6 of 14, with the right sign in 10 of 11 changes over 0.1 eV. Lone atoms' binding, nearly all on metals, had a median error of 26% (0.53 eV; always guessing the measured median gives 15%), too strong in 21 of 26, with the right sign in 48 of 62 changes over 0.1 eV. Whether the flat cluster of six is the lower gave the observed wetting in 50 of 59 pairs, and wrongly said 'wets' in 9 and 'does not wet' in 0, while guessing that metals alone are wetted gets 50. No nitride, silica or passivated face was among these. A search of twice the effort from another seed, on 25 random pairs of this sort, ended over 0.1 eV lower for 8 of 129 structures and as much higher for 1 (by at most 1.2 eV, or 11% of that one's binding against free atoms). It found 6 forms that the first hadn't, and missed 3. With a denser mesh (and a metal one layer thicker) or a wider sheet, the binding per atom of 12 clusters of four against free atoms moved by at most 0.09 eV (2%). Heaped less flat moved by at most 0.11 eV (10% of its mean size), but for one case whose new search missed the lowest heap, by 2.0 eV.", "energies_eV": {"binding per atom, against lone adatoms": {"r²SCAN+rVV10": 0.88, "PBEsol": 1.03, "rev-vdW-DF2": 0.95, "HSE06+D3(BJ)": 0.89}, "binding of the last atom, against a lone adatom": {"r²SCAN+rVV10": 1.75, "PBEsol": 2.06, "rev-vdW-DF2": 1.9, "HSE06+D3(BJ)": 1.78}, "energy per atom over the bulk metal": {"r²SCAN+rVV10": 1.6, "PBEsol": 1.53, "rev-vdW-DF2": 1.34}, "binding per atom, against free atoms": {"r²SCAN+rVV10": 2.22, "PBEsol": 2.2, "rev-vdW-DF2": 2.03, "HSE06+D3(BJ)": 2.05}}, "agreement_on_the_sign": {"binding per atom, against lone adatoms": "all 4 methods agree"}, "forms_not_found": {"flat": "Of the flat structures that r²SCAN+rVV10 followed, 2 became heaped."}, "structures_in_r²SCAN+rVV10": {"surface_cell_ang": [[11.87, 0.0], [0.0, 11.87]], "heaped": {"shape": "a line", "raised_atoms": 1, "distances_between_neighbours_ang": [2.47], "each_atom's_nearest_in_the_slab_ang": ["O 4.58", "O 2.11"], "heights_over_the_clean_slab's_highest_atom_but_H_ang": [4.58, 2.11], "largest_move_of_a_slab_atom_but_H_ang": 0.06, "bader_charge_e": -0.31, "atoms'_Hirshfeld_moments_muB": [0.0, 0.0], "moment_of_the_cell_muB": 0.0, "highest_filled_and_lowest_empty_level_on_the_mesh_from_the_vacuum_eV": [-5.8, -2.59], "binding_within_the_cluster_lifted_off_and_frozen_eV": 2.47, "binding_of_that_frozen_cluster_to_the_slab_eV": 1.97, "distance_to_its_periodic_image_ang": 11.9, "atoms_from_its_middle_ang": ["Au -0.01 0.00 1.24", "Au 0.01 0.00 -1.24"], "nearest_slab_atoms_ang": ["O 0.01 -0.01 -3.34", "Mg -1.51 1.51 -3.37", "Mg -1.51 -1.53 -3.37", "Mg 1.54 1.52 -3.37", "Mg 1.54 -1.53 -3.37"]}}, "states_in_HSE06+D3(BJ)": {"heaped": {"moment_of_the_cell_muB": 0.0, "highest_filled_and_lowest_empty_level_on_the_mesh_from_the_vacuum_eV": [-6.11, -2.22]}, "clean slab": {"band_edges_from_the_vacuum_on_a_2x2_mesh_through_Gamma_eV": [-6.11, -1.22]}}, "lone_adatom": {"binding_against_the_free_atom_eV": {"r²SCAN+rVV10": 1.34, "PBEsol": 1.18, "rev-vdW-DF2": 1.08, "HSE06+D3(BJ)": 1.16}, "in_r²SCAN+rVV10": {"each_atom's_nearest_in_the_slab_ang": ["O 2.20"], "heights_over_the_clean_slab's_highest_atom_but_H_ang": [2.18], "largest_move_of_a_slab_atom_but_H_ang": 0.05, "bader_charge_e": -0.31, "atoms'_Hirshfeld_moments_muB": [0.7], "moment_of_the_cell_muB": 1.0, "highest_filled_and_lowest_empty_level_on_the_mesh_from_the_vacuum_eV": [-5.02, -3.44]}}, "free_atom's_unpaired_electrons": {"r²SCAN+rVV10": 1.0, "PBEsol": 1.0, "rev-vdW-DF2": 1.0, "HSE06+D3(BJ)": 1.0}, "bulk_metal_cohesive_energy_eV": {"r²SCAN+rVV10": 3.82, "PBEsol": 3.73, "rev-vdW-DF2": 3.37}, "clean_slab_in_r²SCAN+rVV10": {"band_edges_from_the_vacuum_on_a_2x2_mesh_through_Gamma_eV": [-5.46, -1.36]}, "run_times": ["relaxations with a learned potential, and not DFT, 3 runs (97 to 98 atoms): 5 to 14 s each on one shared H100.", "search for a cluster's structures on the learned potential PET-MAD-S v1.6.0, 2 runs (97 to 98 atoms): 188 to 477 s each on 8 vCPUs (AMD EPYC).", "search for a cluster's structures on the learned potential PET-OMat-S v1.0.0, 2 runs (97 to 98 atoms): 98 to 330 s each on 8 vCPUs (AMD EPYC).", "r²SCAN+rVV10 points of a first look at a cluster (first steps chosen on PET-MAD-S v1.6.0, corrected to them), in the DFT code, 3 runs (97 to 98 atoms): 271 to 345 s each on 8 vCPUs (Intel Xeon).", "r²SCAN+rVV10 points of a first look at a cluster (first steps chosen on PET-OMat-S v1.0.0, corrected to them), in the DFT code, 5 runs (97 to 98 atoms): 179 to 328 s each on 8 vCPUs (AMD EPYC 9755, Intel Xeon).", "r²SCAN+rVV10 points of a first look at a cluster, in the DFT code, 2 runs (97 to 98 atoms): 175 to 332 s each on 8 vCPUs (Intel Xeon).", "r²SCAN+rVV10 points that relax a cluster (first steps chosen on PET-MAD-S v1.6.0, corrected to them), in the DFT code, 2 runs (97 to 98 atoms): 286 to 607 s each on 8 vCPUs (AMD EPYC, Intel Xeon).", "r²SCAN+rVV10 points that relax a cluster (first steps chosen on PET-OMat-S v1.0.0, corrected to them), in the DFT code, 4 runs (97 to 98 atoms): 63 to 293 s each on 8 vCPUs (AMD EPYC, Intel Xeon).", "r²SCAN+rVV10 points that relax a cluster, with the search for lower states (first steps chosen on PET-OMat-S v1.0.0, corrected to them), in the DFT code, 2 runs (97 to 98 atoms): 262 to 487 s each on 16 vCPUs (AMD EPYC 9755, Intel Xeon).", "PBEsol points that relax a cluster, with the search for lower states (first steps chosen on PET-OMat-S v1.0.0, corrected to them), in the DFT code, 2 runs (97 to 98 atoms): 132 to 335 s each on 16 vCPUs (AMD EPYC, Intel Xeon).", "rev-vdW-DF2 points that relax a cluster, with the search for lower states (first steps chosen on PET-OMat-S v1.0.0, corrected to them), in the DFT code, 2 runs (97 to 98 atoms): 150 to 223 s each on 16 vCPUs (Intel Xeon).", "HSE06+D3(BJ) single point of a cluster on its slab, with the search for lower states, in the DFT code, 2 runs (97 to 98 atoms): 1,883 to 2,271 s each on 32 vCPUs (AMD EPYC 9755).", "r²SCAN+rVV10 single points of a cluster lifted off its slab, with the search for lower states, in the DFT code (2 atoms): 114 s on 8 vCPUs (Intel Xeon).", "r²SCAN+rVV10 relaxation of a clean slab (96 atoms): 110 s on 16 vCPUs (AMD EPYC).", "test of whether clusters break a slab's bonds, on the learned potential PET-MAD-S v1.6.0 (100 atoms): 81 s on 4 vCPUs (Intel Xeon).", "test of whether clusters break a slab's bonds, on the learned potential PET-OMat-S v1.0.0 (100 atoms): 95 s on 4 vCPUs (Intel Xeon).", "drawing of a cluster's random starts, 14 runs (97 to 102 atoms): 2 to 3 s each on 4 vCPUs (AMD EPYC).", "PBEsol relaxation of a clean slab, 2 runs (96 atoms): 14 to 66 s each on 16 vCPUs (AMD EPYC).", "rev-vdW-DF2 relaxation of a clean slab, 2 runs (96 atoms): 28 to 109 s each on 16 vCPUs (AMD EPYC).", "r²SCAN+rVV10 single point of a clean slab, with the search for lower states, in the DFT code (96 atoms): 92 s on 16 vCPUs (AMD EPYC).", "r²SCAN+rVV10 states of a free atom in the DFT code (1 atoms): 41 s on 8 vCPUs (AMD EPYC).", "r²SCAN+rVV10 relaxation of a bulk metal in the DFT code (1 atoms): 11 s on 8 vCPUs (AMD EPYC).", "r²SCAN+rVV10 single point of a clean slab, for its band edges, in the DFT code (96 atoms): 9 s on one H200.", "PBEsol single point of a clean slab, with the search for lower states, in the DFT code (96 atoms): 52 s on 16 vCPUs (AMD EPYC).", "PBEsol states of a free atom in the DFT code (1 atoms): 11 s on 8 vCPUs (AMD EPYC).", "PBEsol relaxation of a bulk metal in the DFT code (1 atoms): 8 s on 8 vCPUs (AMD EPYC).", "rev-vdW-DF2 single point of a clean slab, with the search for lower states, in the DFT code (96 atoms): 68 s on 16 vCPUs (AMD EPYC).", "rev-vdW-DF2 states of a free atom in the DFT code (1 atoms): 26 s on 8 vCPUs (AMD EPYC).", "rev-vdW-DF2 relaxation of a bulk metal in the DFT code (1 atoms): 9 s on 8 vCPUs (AMD EPYC).", "HSE06+D3(BJ) single point of a clean slab, with the search for lower states, in the DFT code (96 atoms): 44 s on one H200.", "HSE06+D3(BJ) states of a free atom in the DFT code (1 atoms): 36 s on 8 vCPUs (AMD EPYC).", "HSE06+D3(BJ) single point of a clean slab, for its band edges, in the DFT code (96 atoms): 10 s on one H100."]}